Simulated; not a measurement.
{"property": "nucleation of a metal on a surface: a small cluster, flat against heaped", "metal": "Ta", "atoms": 4, "substrate": "bare AlN(10-10)", "series": ["Ta clusters on bare AlN(10-10), by the number of atoms", "Clusters of 4 atoms on bare AlN(10-10), by the metal", "Clusters of 4 Ta atoms, by the substrate"], "slab": "The slab was cut from the bulk crystal, with 4 bilayers and a bare, relaxed back. The lowest 2 are held. Its cell has 96 atoms.", "method": "Plane-wave PAW DFT, with a dipole correction, a 2×2 k-mesh and 0.03 eV of Gaussian smearing, from which the energies are extrapolated to none. r²SCAN+rVV10 (cutoff 510 eV) chose the structures. PBEsol (510 eV) and rev-vdW-DF2 (510 eV) relaxed those again wherever they give a value, with no wider search. All are on r²SCAN+rVV10's lattice. HSE06+D3(BJ) (510 eV) gives single points on r²SCAN+rVV10's structures. In the DFT code each final energy had a search for lower electronic states with collinear spins, which doesn't try every magnetic order. There is no spin–orbit, zero-point or thermal term, and no vibrations were calculated. The free atom is in each method's lowest state, which needn't be the real atom's.", "search": "The learned potentials PET-MAD-S v1.6.0 and PET-OMat-S v1.0.0 (with D3) and a third one relaxed 490 random, grown and altered starts, and any that split or came within 4.3 Å of its periodic image was dropped. r²SCAN+rVV10 at 450 eV on a 1×1 k-mesh shifted off Γ began to relax 17 of their low structures, and went on with 6, of which 2 had the full settings. A potential also chose some of the relaxations' steps, but every structure here ends on DFT's own forces (at most 0.06 eV/Å, or 0.08 in the other relaxed methods).", "definitions": "A cluster is heaped if an atom sits on top of others, or stands over 1.2 Å above one and clearly further from the slab, so an upright one counts. Any other is called flat, and can be tilted, puckered or even three-dimensional. Either may be a saddle. One under which a bond of the slab has parted counts apart, as reacted. Reactions, alloying and defects weren't searched for. But for their difference, the energies are of the lower of flat and heaped, and a positive binding is a gain.", "known_errors": "This method missed our own marks against measurements. In r²SCAN+rVV10, dimers' binding on metals had a median error of 47% (0.09 eV; always guessing the measured median gives 34%), too strong in 6 of 14, with the right sign in 10 of 11 changes over 0.1 eV. Lone atoms' binding, nearly all on metals, had a median error of 26% (0.53 eV; always guessing the measured median gives 15%), too strong in 21 of 26, with the right sign in 48 of 62 changes over 0.1 eV. Whether the flat cluster of six is the lower gave the observed wetting in 50 of 59 pairs, and wrongly said 'wets' in 9 and 'does not wet' in 0, while guessing that metals alone are wetted gets 50. No nitride, silica or passivated face was among these. A search of twice the effort from another seed, on 25 random pairs of this sort, ended over 0.1 eV lower for 8 of 129 structures and as much higher for 1 (by at most 1.2 eV, or 11% of that one's binding against free atoms). It found 6 forms that the first hadn't, and missed 3. With a denser mesh (and a metal one layer thicker) or a wider sheet, the binding per atom of 12 clusters of four against free atoms moved by at most 0.09 eV (2%). Heaped less flat moved by at most 0.11 eV (10% of its mean size), but for one case whose new search missed the lowest heap, by 2.0 eV.", "doubts": ["Some of these results are doubtful; see the notes after them."], "note": "Its flat form's atoms differ in height by 1.1 Å, so that form isn't a level layer.", "energies_eV": {"heaped less flat, for the whole cluster (positive if flat is lower)": {"r²SCAN+rVV10": 1.09, "PBEsol": 0.92, "rev-vdW-DF2": 0.74, "HSE06+D3(BJ)": 1.28}, "binding per atom, against lone adatoms": {"r²SCAN+rVV10": 1.52, "HSE06+D3(BJ)": 1.52}, "binding of the last atom, against a lone adatom": {"r²SCAN+rVV10": 2.33}, "energy per atom over the bulk metal": {"r²SCAN+rVV10": 2.14, "PBEsol": 2.17, "rev-vdW-DF2": 2.06}, "binding per atom, against free atoms": {"r²SCAN+rVV10": 6.16, "PBEsol": 6.76, "rev-vdW-DF2": 6.19, "HSE06+D3(BJ)": 6.12}, "binding against two clusters, of 2 and 2 atoms": {"r²SCAN+rVV10": 3.66, "PBEsol": 3.56, "rev-vdW-DF2": 3.17, "HSE06+D3(BJ)": 3.69}}, "agreement_on_the_sign": {"heaped less flat, for the whole cluster (positive if flat is lower)": "all 4 methods agree", "binding per atom, against lone adatoms": "all 2 methods agree"}, "structures_in_r²SCAN+rVV10": {"surface_cell_ang": [[10.56, 0.0], [-4.69, 8.77]], "flat": {"shape": "three-dimensional", "raised_atoms": 0, "distances_between_neighbours_ang": [2.49, 2.57, 2.69, 2.69], "each_atom's_nearest_in_the_slab_ang": ["Al 2.82, Al 2.84", "N 1.99", "N 1.98", "N 2.02, N 2.04"], "heights_over_the_clean_slab's_highest_atom_but_H_ang": [2.55, 1.89, 1.88, 1.51], "largest_move_of_a_slab_atom_but_H_ang": 0.46, "bader_charge_e": 1.11, "atoms'_Hirshfeld_moments_muB": [-0.2, 0.7, -0.1, -1.1], "moment_of_the_cell_muB": 0.0, "highest_filled_and_lowest_empty_level_on_the_mesh_from_the_vacuum_eV": [-3.75, -3.37], "binding_within_the_cluster_lifted_off_and_frozen_eV": 10.95, "binding_of_that_frozen_cluster_to_the_slab_eV": 13.69, "distance_to_its_periodic_image_ang": 5.4, "atoms_from_its_middle_ang": ["Ta -0.25 0.50 0.60", "Ta 1.91 -0.97 -0.07", "Ta -0.32 -2.10 -0.08", "Ta -1.34 2.58 -0.45"], "nearest_slab_atoms_ang": ["N -0.42 -2.45 -2.02", "N 2.30 -1.01 -2.02", "N -0.12 3.33 -1.88", "N -2.67 1.96 -1.88", "Al -1.70 3.21 -2.97", "Al 0.81 1.55 -1.80", "Al -1.72 0.21 -1.81", "Al 3.17 -2.73 -1.86", "Al 0.53 -4.13 -1.85", "Al 0.66 -1.19 -2.90", "Al -2.13 -2.70 -2.77", "Al 3.45 0.27 -2.76"]}, "heaped": {"shape": "three-dimensional", "raised_atoms": 1, "distances_between_neighbours_ang": [2.44, 2.48, 2.67, 2.67, 2.69, 2.69], "each_atom's_nearest_in_the_slab_ang": ["N 2.06", "N 2.06", "Al 4.61", "Al 2.82, Al 2.82"], "heights_over_the_clean_slab's_highest_atom_but_H_ang": [2.03, 2.03, 4.27, 2.33], "largest_move_of_a_slab_atom_but_H_ang": 0.28, "bader_charge_e": 0.31, "atoms'_Hirshfeld_moments_muB": [0.4, 0.4, 0.9, -0.1], "moment_of_the_cell_muB": 2.0, "highest_filled_and_lowest_empty_level_on_the_mesh_from_the_vacuum_eV": [-3.73, -3.0], "binding_within_the_cluster_lifted_off_and_frozen_eV": 15.55, "binding_of_that_frozen_cluster_to_the_slab_eV": 8.0, "distance_to_its_periodic_image_ang": 7.7, "atoms_from_its_middle_ang": ["Ta -1.47 0.12 -0.63", "Ta 0.72 1.29 -0.64", "Ta 0.03 -0.04 1.60", "Ta 0.73 -1.36 -0.33"], "nearest_slab_atoms_ang": ["N 0.95 1.53 -2.66", "N -1.80 0.06 -2.66", "Al -0.86 -1.62 -2.65", "Al 1.81 -0.19 -2.65", "Al -0.71 1.32 -3.50", "N 0.75 -1.40 -3.59"]}}, "states_in_HSE06+D3(BJ)": {"flat": {"moment_of_the_cell_muB": -4.0, "highest_filled_and_lowest_empty_level_on_the_mesh_from_the_vacuum_eV": [-3.82, -2.98]}, "heaped": {"moment_of_the_cell_muB": 2.0, "highest_filled_and_lowest_empty_level_on_the_mesh_from_the_vacuum_eV": [-3.74, -2.75]}, "clean slab": {"band_edges_from_the_vacuum_on_a_2x2_mesh_through_Gamma_eV": [-6.3, -2.43]}, "D3's_part_of_heaped_less_flat_which_can_jump_with_coordination_eV": 0.42}, "lone_adatom": {"binding_against_the_free_atom_eV": {"r²SCAN+rVV10": 4.64, "HSE06+D3(BJ)": 4.6}, "in_r²SCAN+rVV10": {"each_atom's_nearest_in_the_slab_ang": ["N 1.96, N 2.07"], "heights_over_the_clean_slab's_highest_atom_but_H_ang": [1.46], "largest_move_of_a_slab_atom_but_H_ang": 0.53, "bader_charge_e": 0.41, "atoms'_Hirshfeld_moments_muB": [0.8], "moment_of_the_cell_muB": 1.0, "highest_filled_and_lowest_empty_level_on_the_mesh_from_the_vacuum_eV": [-3.84, -2.94]}}, "free_atom's_unpaired_electrons": {"r²SCAN+rVV10": 3.0, "PBEsol": 3.0, "rev-vdW-DF2": 3.0, "HSE06+D3(BJ)": 3.0}, "bulk_metal_cohesive_energy_eV": {"r²SCAN+rVV10": 8.3, "PBEsol": 8.93, "rev-vdW-DF2": 8.26}, "clean_slab_in_r²SCAN+rVV10": {"band_edges_from_the_vacuum_on_a_2x2_mesh_through_Gamma_eV": [-5.83, -2.68]}, "other_runs": "Those of the lone adatom, the clean slab and the other references are in this pair's record of two atoms, and each smaller cluster's in its own.", "notes_on_the_results": {"doubts": ["With 2 Ta a reacted structure lies lower in r²SCAN+rVV10, so the intact ones that the energies use are only metastable.", "The program questioned the state or energy of the flat cluster in r²SCAN+rVV10 (reoriented_spins, unconfirmed_state) and the flat cluster in HSE06+D3(BJ) (changed_filling)."]}, "run_times": ["relaxations with a learned potential, and not DFT, 5 runs (100 atoms): 1 to 10 s each on one shared H100.", "search for a cluster's structures on the learned potential PET-MAD-S v1.6.0 (100 atoms): 538 s on 8 vCPUs (AMD EPYC).", "search for a cluster's structures on the learned potential PET-OMat-S v1.0.0 (100 atoms): 546 s on 8 vCPUs (Intel Xeon).", "r²SCAN+rVV10 points of a first look at a cluster, in the DFT code, 9 runs (100 atoms): 214 to 486 s each on 8 vCPUs (AMD EPYC 9755, Intel Xeon).", "r²SCAN+rVV10 points of a first look at a cluster (first steps chosen on PET-OMat-S v1.0.0, corrected to them), in the DFT code, 5 runs (100 atoms): 243 to 457 s each on 8 vCPUs (AMD EPYC 9755).", "r²SCAN+rVV10 points of a first look at a cluster (first steps chosen on PET-MAD-S v1.6.0, corrected to them), in the DFT code, 3 runs (100 atoms): 313 to 515 s each on 8 vCPUs (AMD EPYC 9755).", "r²SCAN+rVV10 points that relax a cluster, in the DFT code, 3 runs (100 atoms): 162 to 709 s each on 8 vCPUs (AMD EPYC, AMD EPYC 9755, Intel Xeon).", "r²SCAN+rVV10 points that relax a cluster (first steps chosen on PET-MAD-S v1.6.0, corrected to them), in the DFT code, 2 runs (100 atoms): 236 to 350 s each on 8 vCPUs (AMD EPYC 9755, Intel Xeon).", "r²SCAN+rVV10 points that relax a cluster (first steps chosen on PET-OMat-S v1.0.0, corrected to them), in the DFT code (100 atoms): 968 s on 8 vCPUs (Intel Xeon).", "r²SCAN+rVV10 points that relax a cluster, with the search for lower states, in the DFT code, 2 runs (100 atoms): 540 to 2,030 s each on 16 vCPUs (Intel Xeon).", "PBEsol points that relax a cluster, with the search for lower states, in the DFT code, 2 runs (100 atoms): 164 to 895 s each on 16 vCPUs (AMD EPYC, Intel Xeon).", "rev-vdW-DF2 points that relax a cluster, with the search for lower states, in the DFT code, 2 runs (100 atoms): 127 to 876 s each on 16 vCPUs (Intel Xeon).", "HSE06+D3(BJ) single point of a cluster on its slab, with the search for lower states, in the DFT code, 2 runs (100 atoms): 1,284 to 3,908 s each on 32 vCPUs (AMD EPYC 9755).", "r²SCAN+rVV10 single points of a cluster lifted off its slab, with the search for lower states, in the DFT code, 2 runs (4 atoms): 340 to 1,604 s each on 8 vCPUs (AMD EPYC 9755)."]}